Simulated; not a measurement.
{"material": "P4/mbm Mo₃B₂(100) on I-42d MgSiAs₂(101)", "family": "metals on semiconductors and insulators", "design": {"substrate": "MgSiAs2", "film": "Mo3B2", "fit": 1}, "method": "One abrupt interface between two stoichiometric slabs in vacuum, at 0 K, with the film strained to the substrate. Indices are on the axes of each space group's standard setting. Each crystal was relaxed beforehand in r²SCAN+rVV10 in VASP. The learned potential PET-MAD ranked its faces and endings, and with D3 chose the arrangement, and but for magnetic metals and some other magnets set the film's thinning and inner displacements and each slab's far face, which DFT holds as they are. r²SCAN+rVV10 in our DFT code (PAW, 480 eV, dipole correction) relaxed up to 6 Å on each side of the interface, and the same atoms of each slab alone, for up to three pairs of endings. The values are those of the pair with the highest work of separation less the cost of its two cuts, which is the potential's less what the bare slabs gain in DFT. Band edges are those of the unstrained bulk crystals in HSE06, plus any spin–orbit shift from r²SCAN in VASP, lined up by the atoms' potentials in each slab's middle, and followed to the interface along any field there.", "check_against_measurements": {"summary": "The barriers were compared with published measurements on 249 pairs, whatever face was measured and with a pair's two barriers related by its measured gap, and were 0.45 eV off for electrons and 0.53 for holes (root mean square), with the largest misses on wide gaps. Their differences between two substrates under one metal beat predicting none, though for electrons only narrowly without the gaps of over 5 eV, but those between two metals on one substrate didn't: they were 0.44 eV off against 0.38, though 70% of those measured at 0.2 eV or more had the right sign. The works were compared with those of 62 pairs, mostly from liquid drops on ceramics or glass and then raised by 28% (the median by which the solid metals' calculated surface energies exceed their liquids' measured surface tensions), and were 0.76 J/m² too high on average, most of all on nitrides, SiC and diamond, and their differences were worse than predicting none (1.04 against 0.54 J/m²). The dipole is unchecked. Where two metals' barriers were calculated to differ by 0.65 eV or more, the measured difference was typically a third of that, so a ranking of metals is the calculation's, and may not hold in real contacts. The 25 electron barriers that were calculated at 0.6 eV or less, with 1.5 eV or more for holes, were 0.5 eV too low on average. About a fifth of the library was added after this comparison: most of its magnets, ordered alloys and semimetals, every crystal of over 24 atoms, and those with Pr, Nd or a noble gas. Eleven electron barriers with those metals, seven of them Cr's, were then 0.77 eV off, or 0.43 without Cr on BN, which was 2.2 eV too low. Three more were stopped unfinished.", "properties": {"electron barrier": {"bar": "missed, with an error in a change of substrate of 0.63 eV, against a bar of 0.40 and 1.31 for predicting no change", "least_change_taken_as_resolved": "0.65 eV"}, "hole barrier": {"bar": "missed, with an error in a change of substrate of 0.80 eV, against a bar of 0.40 and 1.71 for predicting no change", "least_change_taken_as_resolved": "0.8 eV"}}, "failed": {"a barrier's change between two metals on one substrate": "an error of 0.44 eV, against a bar of 0.40 and 0.38 for predicting no change", "work of separation": "an error in a change of 1.04 J/m², against a bar of 0.45 and 0.54 for predicting no change"}}, "known_limit": "Against measurements of liquid metals on crystals with a gap, this method's works of separation did worse than predicting no change. They are those of ideal, clean faces, and can be many times the measured ones, above all on diamond, SiC and nitrides. Our DFT code often warns that a k-mesh, which is shifted off Γ, lacks the crystal's symmetry. For 107 bulk crystals with that warning, the HSE06 gaps were within 0.1 eV of VASP's. Its effect on the slabs is untested.", "warnings": ["Nothing tests how far the two crystals would react in time, or whether this interface could be grown. Other faces, endings or oxygen contents can give very different values."], "caution": "Some of these results are doubtful; see the notes after them.", "substrate": {"formula": "MgSiAs2", "space_group": "I-42d", "lattice_lengths_A": [5.901, 5.901, 10.67], "face": "(101)", "cells_in_the_ending": 2, "outer_planes_before_relaxing": "Mg, As at 0.6 Å, Mg at 1.3 Å, As₂ at 2.1 Å", "on_the_relaxed_bare_face": "each element's outermost atom lies at a depth of 0.0 Å for As, 0.6 Å for Mg and 2.1 Å for Si", "hse06_gap_eV": 1.76, "r2scan_rvv10_gap_without_spin_orbit_coupling_eV": 1.47, "spin_orbit_coupling_included": true, "bare_ionisation_energy_eV": 5.25, "bare_electron_affinity_eV": 3.5}, "film": {"formula": "Mo3B2", "space_group": "P4/mbm", "lattice_lengths_A": [6.01, 6.01, 3.142], "face": "(100)", "cells_in_the_ending": 1, "outer_planes_before_relaxing": "Mo, B at 0.7 Å, Mo at 1.0 Å, Mo at 2.0 Å", "on_the_relaxed_bare_face": "each element's outermost atom lies at a depth of 0.0 Å for Mo and 0.8 Å for B", "note": "The lattice lengths are the unstrained crystal's, and the bare levels the strained film's.", "bare_work_function_eV": 3.84}, "fit": "4 cells of Mo₃B₂(100) on 2 of MgSiAs₂(101), with [010] along [010], in 71.9 Å² and 160 atoms; the film is strained by −1.8% and −3.0% in the plane and +1.7% along its normal", "values": {"electron_barrier_eV": 0.85, "hole_barrier_eV": 0.91, "work_of_separation_J_per_m2": 2.95, "shortest_distance_across_A": 2.09, "interface_dipole_eV": -0.5}, "standard_errors": {}, "definitions": {"electron_barrier_eV": "The substrate's conduction edge less the Fermi level.", "hole_barrier_eV": "The Fermi level less the substrate's valence edge.", "work_of_separation_J_per_m2": "The energy to part the interface into two relaxed slabs, with the film still strained.", "shortest_distance_across_A": "The shortest distance between an atom of the substrate and one of the film.", "interface_dipole_eV": "How far joining raises the film's levels against the substrate's, from where a common vacuum level puts them."}, "search": ["the learned potential PET-MAD, with D3's dispersion, relaxed 96 placings of 6 pairs of endings, and has a work of separation of 3.05 J/m² for this one", "MgSiAs₂(101) is made neutral by a partly filled outer plane, and ends, before relaxing and in 2 cells of its face, in Mg, As at 0.6 Å, Mg at 1.3 Å, As₂ at 2.1 Å", "Mo₃B₂ ends, before relaxing and in one cell of its face, in Mo, B at 0.7 Å, Mo at 1.0 Å, Mo at 2.0 Å"], "other_endings": ["in the same DFT with MgSiAs₂ ending in As, Mg₂ at 0.6 Å, As₂ at 1.5 Å, Si₂ at 1.9 Å, which ranks 0.23 J/m² behind: electron barrier 0.63 eV, hole barrier 1.13 eV, dipole −0.13 eV and work of separation 2.82 J/m², with a bare ionisation energy of 5.10 eV for MgSiAs₂ and B–As nearest across (its joined cell's furthest atom, of Mg, moved 2.28 Å; less sure, for a rearranged joined cell and a rearranged bare slab)", "in the same DFT with MgSiAs₂ ending in As, Mg₂ at 0.6 Å, As₂ at 1.5 Å, Si₂ at 1.9 Å and Mo₃B₂ ending in Mo, B at 0.4 Å, Mo at 1.0 Å, B at 1.7 Å, which ranks 0.37 J/m² behind: electron barrier 0.83 eV, hole barrier 0.93 eV, dipole +0.38 eV and work of separation 2.48 J/m², with a bare ionisation energy of 5.10 eV for MgSiAs₂, a bare work function of 4.55 eV for Mo₃B₂ and B–As nearest across (its joined cell's furthest atom, of Mg, moved 2.33 Å; less sure, for a rearranged joined cell and a rearranged bare slab)"], "bonding": "shortest distance across 2.09 Å (B–Si, the film's atom first); contacts within 1.17 times their covalent radii and 0.7 Å of both atoms' shortest: B–Si 2.8 per nm² at 2.09 Å, B–Mg 4.2 per nm² at 2.35–2.59 Å, Mo–As 15.3 per nm² at 2.47–3.14 Å, Mo–Si 5.6 per nm² at 2.51–2.62 Å, Mo–Mg 5.6 per nm² at 2.75–2.99 Å", "structure": {"cell_A": [[5.901, 0.0, 0.0], [0.0, 12.193, 0.0], [0.0, 0.0, 50.4]], "symbols": "Mg As Mg As As Si Si As As Si Si As As Mg Mg As As Mg Mg As As Si Si As As Si Si As As Mg Mg As As Mg Mg As As Si Si As As Si Si As As Mg Mg As As Mg Mg As As Si Si As As Si Si As As Mg Mg As As Mg Mg As As Si Si As As Si Si As As Mg As Mg B Mo Mo B Mo B Mo Mo B Mo B Mo Mo B Mo B Mo Mo B Mo B Mo Mo B Mo B Mo Mo B Mo B Mo Mo B Mo B Mo Mo B Mo B Mo Mo B Mo B Mo Mo B Mo B Mo Mo B Mo B Mo Mo B Mo B Mo Mo B Mo B Mo Mo B Mo B Mo Mo B Mo B Mo Mo B Mo", "substrate_atoms": 80, "positions_from_the_learned_potential_A": [[0.7, 9.88, 7.38], [1.97, 11.89, 6.54], [0.47, 1.37, 7.81], [4.25, 9.48, 8.31], [1.63, 3.75, 8.12], [2.98, 11.47, 8.58], [0.31, 5.35, 9.15], [1.26, 7.45, 9.07], [4.25, 1.16, 9.34], [5.79, 9.17, 10.06], [3.0, 3.05, 9.93], [1.5, 10.92, 10.42], [4.38, 4.93, 10.45], [0.04, 0.71, 11.3], [2.86, 6.97, 11.15], [4.6, 8.71, 11.99], [1.71, 2.65, 11.89], [2.95, 10.63, 12.56], [0.0, 4.53, 12.56], [4.43, 0.42, 13.4], [1.48, 6.52, 13.4], [2.95, 2.2, 13.85], [0.0, 8.29, 13.85], [1.26, 10.17, 14.5], [4.21, 4.08, 14.5], [0.0, 12.06, 15.15], [2.95, 5.96, 15.15], [1.48, 1.64, 15.6], [4.43, 7.74, 15.6], [0.0, 3.63, 16.44], [2.95, 9.72, 16.44], [4.64, 11.6, 17.08], [1.69, 5.51, 17.08], [2.95, 1.29, 17.73], [0.0, 7.39, 17.73], [4.43, 3.28, 18.56], [1.48, 9.37, 18.56], [2.95, 5.05, 19.02], [0.0, 11.15, 19.02], [1.26, 0.84, 19.66], [4.21, 6.93, 19.66], [0.0, 2.72, 20.31], [2.95, 8.82, 20.31], [1.48, 4.5, 20.77], [4.43, 10.59, 20.77], [0.0, 6.48, 21.6], [2.95, 0.38, 21.6], [4.64, 2.27, 22.25], [1.69, 8.36, 22.25], [2.95, 4.15, 22.89], [0.0, 10.24, 22.89], [4.43, 6.13, 23.72], [1.48, 0.03, 23.72], [2.95, 7.91, 24.18], [0.0, 1.81, 24.18], [1.26, 3.69, 24.83], [4.21, 9.79, 24.83], [0.0, 5.57, 25.47], [2.95, 11.67, 25.47], [1.48, 7.35, 25.93], [4.43, 1.26, 25.93], [0.0, 9.34, 26.76], [2.95, 3.24, 26.76], [4.66, 5.09, 27.4], [1.66, 11.34, 27.42], [2.86, 6.77, 28.04], [5.78, 0.95, 28.26], [4.1, 8.95, 28.51], [1.64, 2.71, 28.96], [2.99, 10.86, 29.33], [0.15, 4.44, 29.16], [1.37, 6.25, 30.1], [4.32, 0.27, 30.67], [5.72, 8.09, 29.97], [2.16, 0.61, 31.97], [1.0, 10.1, 30.46], [4.78, 3.61, 31.0], [2.25, 3.71, 31.33], [4.33, 6.61, 31.25], [3.24, 8.99, 31.36], [3.67, 5.26, 43.86], [2.09, 6.78, 43.57], [5.03, 6.78, 42.86], [0.79, 5.25, 42.41], [3.06, 5.25, 41.68], [5.33, 5.26, 41.11], [1.12, 6.78, 40.63], [4.11, 6.78, 39.7], [2.41, 5.26, 39.35], [0.13, 5.26, 38.66], [3.76, 5.25, 37.97], [2.07, 6.77, 37.62], [5.02, 6.77, 36.67], [0.8, 5.25, 36.28], [3.07, 5.24, 35.62], [5.34, 5.25, 34.86], [1.14, 6.78, 34.54], [4.1, 6.8, 33.7], [2.37, 5.26, 33.34], [0.25, 5.34, 32.42], [3.67, 8.3, 43.86], [2.09, 9.83, 43.57], [5.03, 9.83, 42.86], [0.79, 8.3, 42.41], [3.06, 8.3, 41.68], [5.33, 8.3, 41.11], [1.12, 9.83, 40.63], [4.11, 9.83, 39.7], [2.41, 8.3, 39.35], [0.13, 8.3, 38.66], [3.76, 8.3, 37.99], [2.07, 9.83, 37.62], [5.02, 9.83, 36.7], [0.8, 8.3, 36.32], [3.08, 8.31, 35.67], [5.36, 8.28, 34.93], [1.13, 9.84, 34.6], [4.15, 9.82, 33.81], [2.36, 8.34, 33.45], [0.25, 8.39, 32.46], [3.67, 11.35, 43.86], [2.09, 0.68, 43.57], [5.03, 0.68, 42.86], [0.79, 11.35, 42.41], [3.06, 11.35, 41.68], [5.33, 11.35, 41.11], [1.12, 0.68, 40.63], [4.11, 0.68, 39.7], [2.41, 11.35, 39.35], [0.13, 11.35, 38.66], [3.76, 11.36, 37.98], [2.07, 0.69, 37.63], [5.01, 0.69, 36.66], [0.8, 11.35, 36.34], [3.08, 11.38, 35.65], [5.35, 11.37, 34.91], [1.13, 0.66, 34.63], [4.13, 0.66, 33.61], [2.38, 11.29, 33.37], [0.18, 11.34, 32.46], [3.67, 2.21, 43.86], [2.09, 3.73, 43.57], [5.03, 3.73, 42.86], [0.79, 2.2, 42.41], [3.06, 2.21, 41.68], [5.33, 2.21, 41.11], [1.12, 3.73, 40.63], [4.11, 3.73, 39.7], [2.41, 2.21, 39.35], [0.13, 2.21, 38.66], [3.76, 2.21, 37.97], [2.07, 3.73, 37.6], [5.02, 3.73, 36.64], [0.8, 2.22, 36.3], [3.08, 2.21, 35.6], [5.33, 2.21, 34.85], [1.11, 3.71, 34.5], [4.1, 3.74, 33.62], [2.39, 2.19, 33.31], [0.21, 2.12, 32.48]], "relaxed_positions_A": [[0.7, 9.88, 7.38], [1.97, 11.89, 6.54], [0.47, 1.37, 7.81], [4.25, 9.48, 8.31], [1.63, 3.75, 8.12], [2.98, 11.47, 8.58], [0.31, 5.35, 9.15], [1.26, 7.45, 9.07], [4.25, 1.16, 9.34], [5.79, 9.17, 10.06], [3.0, 3.05, 9.93], [1.5, 10.92, 10.42], [4.38, 4.93, 10.45], [0.04, 0.71, 11.3], [2.86, 6.97, 11.15], [4.6, 8.71, 11.99], [1.71, 2.65, 11.89], [2.95, 10.63, 12.56], [0.0, 4.53, 12.56], [4.43, 0.42, 13.4], [1.48, 6.52, 13.4], [2.95, 2.2, 13.85], [0.0, 8.29, 13.85], [1.26, 10.17, 14.5], [4.21, 4.08, 14.5], [0.0, 12.06, 15.15], [2.95, 5.96, 15.15], [1.48, 1.64, 15.6], [4.43, 7.74, 15.6], [0.0, 3.63, 16.44], [2.95, 9.72, 16.44], [4.64, 11.6, 17.08], [1.69, 5.51, 17.08], [2.95, 1.29, 17.73], [0.0, 7.39, 17.73], [4.43, 3.28, 18.56], [1.48, 9.37, 18.56], [2.95, 5.05, 19.02], [0.0, 11.15, 19.02], [1.26, 0.84, 19.66], [4.21, 6.93, 19.66], [0.0, 2.72, 20.31], [2.95, 8.82, 20.31], [1.48, 4.5, 20.77], [4.43, 10.59, 20.77], [0.0, 6.48, 21.6], [2.95, 0.38, 21.6], [4.64, 2.27, 22.25], [1.69, 8.36, 22.25], [2.95, 4.15, 22.89], [0.0, 10.24, 22.89], [4.43, 6.13, 23.72], [1.48, 0.03, 23.72], [2.95, 7.91, 24.18], [0.0, 1.81, 24.18], [1.26, 3.69, 24.83], [4.21, 9.79, 24.83], [0.0, 5.57, 25.47], [2.95, 11.67, 25.47], [1.48, 7.35, 25.93], [4.43, 1.26, 25.93], [0.0, 9.34, 26.76], [2.95, 3.24, 26.76], [4.64, 5.07, 27.36], [1.65, 11.32, 27.42], [2.82, 6.72, 28.05], [5.77, 0.94, 28.28], [4.11, 8.87, 28.51], [1.69, 2.69, 28.96], [3.0, 10.79, 29.29], [0.14, 4.38, 29.07], [1.25, 6.21, 30.05], [4.28, 0.21, 30.62], [5.69, 8.11, 30.04], [2.18, 0.65, 32.0], [1.03, 10.06, 30.56], [4.87, 3.59, 31.05], [2.26, 3.71, 31.36], [4.35, 6.57, 31.31], [3.27, 8.98, 31.42], [3.68, 5.28, 43.95], [2.1, 6.8, 43.66], [5.04, 6.81, 42.95], [0.8, 5.28, 42.5], [3.07, 5.28, 41.77], [5.34, 5.28, 41.2], [1.13, 6.81, 40.72], [4.12, 6.81, 39.79], [2.42, 5.28, 39.44], [0.14, 5.28, 38.75], [3.76, 5.27, 38.06], [2.07, 6.8, 37.69], [5.02, 6.8, 36.77], [0.8, 5.28, 36.37], [3.08, 5.28, 35.68], [5.35, 5.28, 34.95], [1.14, 6.82, 34.61], [4.1, 6.83, 33.76], [2.37, 5.28, 33.41], [0.26, 5.38, 32.53], [3.68, 8.33, 43.95], [2.1, 9.85, 43.66], [5.04, 9.85, 42.95], [0.8, 8.33, 42.5], [3.07, 8.33, 41.77], [5.34, 8.33, 41.2], [1.13, 9.85, 40.72], [4.12, 9.85, 39.79], [2.42, 8.33, 39.44], [0.14, 8.33, 38.75], [3.76, 8.32, 38.07], [2.08, 9.86, 37.7], [5.02, 9.85, 36.77], [0.8, 8.32, 36.4], [3.08, 8.32, 35.72], [5.38, 8.31, 35.01], [1.16, 9.88, 34.68], [4.2, 9.85, 33.86], [2.36, 8.37, 33.5], [0.24, 8.4, 32.57], [3.68, 11.38, 43.95], [2.1, 0.71, 43.66], [5.04, 0.71, 42.95], [0.8, 11.38, 42.5], [3.07, 11.38, 41.77], [5.34, 11.38, 41.2], [1.13, 0.71, 40.72], [4.12, 0.71, 39.79], [2.42, 11.38, 39.44], [0.14, 11.38, 38.75], [3.76, 11.39, 38.06], [2.09, 0.72, 37.7], [5.03, 0.72, 36.75], [0.8, 11.38, 36.42], [3.09, 11.4, 35.7], [5.39, 11.4, 35.0], [1.16, 0.69, 34.7], [4.15, 0.69, 33.72], [2.39, 11.32, 33.41], [0.19, 11.4, 32.52], [3.68, 2.23, 43.95], [2.1, 3.76, 43.66], [5.04, 3.76, 42.95], [0.8, 2.23, 42.5], [3.07, 2.23, 41.77], [5.34, 2.23, 41.2], [1.13, 3.76, 40.72], [4.12, 3.76, 39.79], [2.42, 2.23, 39.44], [0.14, 2.23, 38.75], [3.76, 2.24, 38.06], [2.08, 3.76, 37.67], [5.03, 3.76, 36.73], [0.82, 2.24, 36.39], [3.09, 2.25, 35.66], [5.35, 2.25, 34.94], [1.14, 3.74, 34.59], [4.13, 3.79, 33.69], [2.4, 2.22, 33.36], [0.21, 2.15, 32.64]], "largest_force_eV_per_A": 0.059}, "notes_on_the_results": {"warnings": ["MgSiAs₂'s bare levels, and so the dipole, are those of its partly filled plane, and may be far from a real surface's. So may the line-up, where the crystals hardly bond.", "The joined cell has rearranged, moving an atom of Mg in MgSiAs₂ by 2.5 Å, and another search could end elsewhere.", "The crystals have begun to react or mix, and the values include that. These atoms have lost at least half of their shortest bonds to their own crystal, and are bonded to the other: 1 Si of MgSiAs₂ (from As to B)."]}, "run_times": ["structure search with the learned potential PET-MAD and D3 (160 atoms): 479 s on 16 vCPUs (AMD EPYC).", "r²SCAN+rVV10 potentials and edges of a bulk crystal in our DFT code (8 atoms): 14 s on 16 vCPUs (Intel Xeon).", "HSE06 band edges of a bulk crystal in our DFT code (8 atoms): 16 s on 16 vCPUs (AMD EPYC).", "r²SCAN+rVV10 relaxation of a slab in our DFT code, 7 runs (80 to 160 atoms): 97 to 1,979 s each on 16 vCPUs (AMD EPYC, Intel Xeon).", "r²SCAN+rVV10 single point of a slab in our DFT code, 3 runs (160 atoms): 308 to 439 s each on 60 vCPUs (Intel Xeon).", "r²SCAN+rVV10 single point of a slab in our DFT code, 4 runs (80 atoms): 44 to 224 s each on 16 vCPUs (AMD EPYC, Intel Xeon)."]}